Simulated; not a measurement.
{"material": "P4/mmm MnIr(112) on F-43m BAs(110)", "family": "metals on semiconductors and insulators", "design": {"substrate": "BAs", "film": "MnIr", "fit": 1}, "method": "One abrupt interface between two stoichiometric slabs in vacuum, at 0 K, with the film strained to the substrate. Indices are on the axes of each space group's standard setting. Each crystal was relaxed beforehand in r²SCAN+rVV10 in VASP. The learned potential PET-MAD ranked its faces and endings, and with D3 chose the arrangement, and but for magnetic metals and some other magnets set the film's thinning and inner displacements and each slab's far face, which DFT holds as they are. r²SCAN+rVV10 in our DFT code (PAW, 480 eV, dipole correction) relaxed up to 6 Å on each side of the interface, and the same atoms of each slab alone, for up to three pairs of endings. The values are those of the pair with the highest work of separation less the cost of its two cuts, which is the potential's less what the bare slabs gain in DFT. Band edges are those of the unstrained bulk crystals in HSE06, plus any spin–orbit shift from r²SCAN in VASP, lined up by the atoms' potentials in each slab's middle, and followed to the interface along any field there.", "check_against_measurements": {"summary": "The barriers were compared with published measurements on 249 pairs, whatever face was measured and with a pair's two barriers related by its measured gap, and were 0.45 eV off for electrons and 0.53 for holes (root mean square), with the largest misses on wide gaps. Their differences between two substrates under one metal beat predicting none, though for electrons only narrowly without the gaps of over 5 eV, but those between two metals on one substrate didn't: they were 0.44 eV off against 0.38, though 70% of those measured at 0.2 eV or more had the right sign. The works were compared with those of 62 pairs, mostly from liquid drops on ceramics or glass and then raised by 28% (the median by which the solid metals' calculated surface energies exceed their liquids' measured surface tensions), and were 0.76 J/m² too high on average, most of all on nitrides, SiC and diamond, and their differences were worse than predicting none (1.04 against 0.54 J/m²). The dipole is unchecked. Where two metals' barriers were calculated to differ by 0.65 eV or more, the measured difference was typically a third of that, so a ranking of metals is the calculation's, and may not hold in real contacts. The 25 electron barriers that were calculated at 0.6 eV or less, with 1.5 eV or more for holes, were 0.5 eV too low on average. About a fifth of the library was added after this comparison: most of its magnets, ordered alloys and semimetals, every crystal of over 24 atoms, and those with Pr, Nd or a noble gas. Eleven electron barriers with those metals, seven of them Cr's, were then 0.77 eV off, or 0.43 without Cr on BN, which was 2.2 eV too low. Three more were stopped unfinished.", "properties": {"electron barrier": {"bar": "missed, with an error in a change of substrate of 0.63 eV, against a bar of 0.40 and 1.31 for predicting no change", "least_change_taken_as_resolved": "0.65 eV"}, "hole barrier": {"bar": "missed, with an error in a change of substrate of 0.80 eV, against a bar of 0.40 and 1.71 for predicting no change", "least_change_taken_as_resolved": "0.8 eV"}}, "failed": {"a barrier's change between two metals on one substrate": "an error of 0.44 eV, against a bar of 0.40 and 0.38 for predicting no change", "work of separation": "an error in a change of 1.04 J/m², against a bar of 0.45 and 0.54 for predicting no change"}}, "known_limit": "Against measurements of liquid metals on crystals with a gap, this method's works of separation did worse than predicting no change. They are those of ideal, clean faces, and can be many times the measured ones, above all on diamond, SiC and nitrides. Our DFT code often warns that a k-mesh, which is shifted off Γ, lacks the crystal's symmetry. For 107 bulk crystals with that warning, the HSE06 gaps were within 0.1 eV of VASP's. Its effect on the slabs is untested.", "warnings": ["r²SCAN often makes a magnetic metal's moments too large, as it may MnIr's.", "Nothing tests how far the two crystals would react in time, or whether this interface could be grown. Other faces, endings or oxygen contents can give very different values."], "caution": "Some of these results are doubtful; see the notes after them.", "substrate": {"formula": "BAs", "space_group": "F-43m", "lattice_lengths_A": [4.78, 4.78, 4.78], "face": "(110)", "cells_in_the_ending": 1, "outer_planes_before_relaxing": "BAs, BAs at 1.7 Å", "on_the_relaxed_bare_face": "each element's outermost atom lies at a depth of 0.0 Å for As and 0.5 Å for B", "hse06_gap_eV": 1.75, "r2scan_rvv10_gap_without_spin_orbit_coupling_eV": 1.34, "spin_orbit_coupling_included": true, "bare_ionisation_energy_eV": 5.45, "bare_electron_affinity_eV": 3.69}, "film": {"formula": "MnIr", "space_group": "P4/mmm", "lattice_lengths_A": [2.728, 2.728, 3.598], "face": "(112)", "cells_in_the_ending": 1, "outer_planes_before_relaxing": "MnIr, MnIr at 1.3 Å, MnIr at 2.6 Å", "on_the_relaxed_bare_face": "each element's outermost atom lies at a depth of 0.0 Å for Mn and 0.2 Å for Ir", "note": "The lattice lengths are the unstrained crystal's, and the bare levels the strained film's.", "bare_work_function_eV": 4.3}, "fit": "3 cells of MnIr(112) on 4 of BAs(110), with [20-1] along [1-10], in 64.6 Å² and 166 atoms; the film is strained by +4.6% and +1.2% in the plane and −3.2% along its normal", "values": {"electron_barrier_eV": 1.56, "hole_barrier_eV": 0.19, "work_of_separation_J_per_m2": 3.11, "shortest_distance_across_A": 2.03, "interface_dipole_eV": -0.95}, "standard_errors": {"electron_barrier_eV": 0.2, "hole_barrier_eV": 0.2, "interface_dipole_eV": 0.2}, "definitions": {"electron_barrier_eV": "The substrate's conduction edge less the Fermi level.", "hole_barrier_eV": "The Fermi level less the substrate's valence edge.", "work_of_separation_J_per_m2": "The energy to part the interface into two relaxed slabs, with the film still strained.", "shortest_distance_across_A": "The shortest distance between an atom of the substrate and one of the film.", "interface_dipole_eV": "How far joining raises the film's levels against the substrate's, from where a common vacuum level puts them.", "standard_errors": "Rough allowances for tied endings, a field in a slab, charge in r²SCAN's bands or a semimetal's gap on the k-mesh. They aren't statistical, and leave out the method's own error."}, "search": ["the learned potential PET-MAD, with D3's dispersion, relaxed 32 placings, and has a work of separation of 3.44 J/m² for this one", "BAs ends, before relaxing and in one cell of its face, in BAs, BAs at 1.7 Å", "MnIr ends, before relaxing and in one cell of its face, in MnIr, MnIr at 1.3 Å, MnIr at 2.6 Å", "MnIr's (112) is (101) on the fcc-like axes that are often used for it", "the potential has no spin, and was given V in place of Mn", "in the search, magnetic MnIr kept its bulk's structure throughout"], "other_endings": [], "bonding": "shortest distance across 2.03 Å (Ir–B, the film's atom first); contacts within 1.17 times their covalent radii and 0.7 Å of both atoms' shortest: Ir–B 10.8 per nm² at 2.03–2.27 Å, Mn–B 6.2 per nm² at 2.35–2.52 Å, Ir–As 9.3 per nm² at 2.40–2.67 Å, Mn–As 9.3 per nm² at 2.41–2.89 Å", "magnetism": ["bulk MnIr is antiferromagnetic, with 3.4 µB on Mn, which came lowest from 6 collinear starts in VASP's r²SCAN before it was relaxed, by 252 meV for each magnetic atom; longer and non-collinear orders weren't tried, and the real crystal's may differ", "in our DFT code's spheres, which differ from VASP's, its magnetic atoms nearest the interface have 3.6 µB on Mn, against 4.0 µB on Mn at the bare face; inside the slab they have 3.4 µB on Mn", "MnIr's cells are counted as magnetic ones, and its slab's moments needn't cancel", "with spins started as in the bulk, the joined cell has 11.7 µB, and its parts 11.4"], "moments_of_the_structures_atoms_bohr_magnetons": [0.0, 0.0, 0.0, 0.0, 0.0, 0.0, 0.0, 0.0, 0.0, 0.0, -0.0, 0.0, -0.0, 0.0, 0.0, -0.0, -0.0, -0.0, -0.0, -0.0, -0.0, -0.0, 0.0, -0.0, 0.0, -0.01, -0.01, -0.03, 0.0, 0.0, 0.0, 0.0, 0.0, 0.0, 0.0, 0.0, -0.0, 0.0, 0.0, -0.0, -0.0, 0.0, -0.0, -0.0, -0.0, 0.0, 0.0, -0.0, -0.0, 0.0, -0.0, -0.0, 0.0, 0.0, -0.0, -0.05, 0.0, 0.0, 0.0, 0.0, 0.0, 0.0, 0.0, 0.0, 0.0, 0.0, 0.0, 0.0, -0.0, 0.0, 0.0, -0.0, 0.0, -0.0, 0.0, -0.0, 0.0, -0.0, 0.0, -0.0, -0.0, -0.0, -0.03, -0.02, 0.0, 0.0, 0.0, 0.0, 0.0, 0.0, 0.0, 0.0, 0.0, 0.0, 0.0, 0.0, 0.0, -0.0, 0.0, -0.0, 0.0, -0.0, -0.0, 0.0, 0.0, -0.0, -0.0, 0.0, 0.01, -0.0, -0.0, -0.03, 3.98, 0.03, -3.62, 0.06, 3.42, -0.03, -3.44, 0.01, 3.44, -0.02, -3.49, 0.0, 3.6, -0.03, -3.56, 0.07, 3.58, 0.02, 3.99, 0.03, -3.63, 0.07, 3.41, -0.03, -3.45, -0.01, 3.43, -0.02, -3.59, -0.0, 3.64, -0.03, -3.42, 0.08, 3.64, 0.04, 3.99, 0.04, -3.63, 0.07, 3.42, -0.02, -3.45, -0.03, 3.44, -0.03, -3.57, -0.04, 3.62, -0.02, -3.62, 0.06, 3.6, -0.04], "structure": {"cell_A": [[6.761, 0.0, 0.0], [0.0, 9.561, 0.0], [0.0, 0.0, 48.0]], "symbols": "B As B As B As B As B As B As B As B As B As B As B As B As B As B As B As B As B As B As B As B As B As B As B As B As B As B As B As B As B As B As B As B As B As B As B As B As B As B As B As B As B As B As B As B As B As B As B As B As B As B As B As B As B As B As B As B As Mn Ir Mn Ir Mn Ir Mn Ir Mn Ir Mn Ir Mn Ir Mn Ir Mn Ir Mn Ir Mn Ir Mn Ir Mn Ir Mn Ir Mn Ir Mn Ir Mn Ir Mn Ir Mn Ir Mn Ir Mn Ir Mn Ir Mn Ir Mn Ir Mn Ir Mn Ir Mn Ir", "substrate_atoms": 112, "positions_from_the_learned_potential_A": [[1.69, 2.12, 7.62], [6.76, 1.12, 7.09], [6.76, 4.78, 8.92], [1.69, 3.61, 8.93], [1.69, 2.38, 10.64], [0.0, 1.19, 10.62], [0.0, 0.0, 12.31], [1.69, 3.59, 12.31], [1.69, 2.39, 14.0], [0.0, 1.2, 14.0], [0.0, 0.0, 15.69], [1.69, 3.59, 15.69], [1.69, 2.39, 17.38], [0.0, 1.2, 17.38], [0.0, 4.78, 19.07], [1.69, 3.59, 19.07], [1.69, 2.39, 20.76], [0.0, 1.2, 20.76], [0.0, 0.0, 22.45], [1.69, 3.59, 22.45], [1.69, 2.39, 24.14], [0.0, 1.2, 24.14], [0.01, 0.01, 25.89], [1.68, 3.61, 25.76], [1.71, 2.4, 27.34], [0.07, 1.2, 27.69], [0.73, 0.66, 29.93], [1.85, 3.56, 29.0], [1.69, 6.9, 7.62], [6.76, 5.9, 7.09], [6.76, 9.56, 8.92], [1.69, 8.39, 8.93], [1.69, 7.16, 10.64], [0.0, 5.97, 10.62], [0.0, 4.78, 12.31], [1.69, 8.37, 12.31], [1.69, 7.17, 14.0], [0.0, 5.98, 14.0], [0.0, 4.78, 15.69], [1.69, 8.37, 15.69], [1.69, 7.17, 17.38], [0.0, 5.98, 17.38], [0.0, 9.56, 19.07], [1.69, 8.37, 19.07], [1.69, 7.17, 20.76], [0.0, 5.98, 20.76], [0.0, 4.78, 22.45], [1.69, 8.37, 22.45], [1.69, 7.17, 24.14], [0.0, 5.98, 24.14], [6.75, 4.78, 25.89], [1.68, 8.38, 25.76], [1.69, 7.15, 27.35], [6.76, 6.02, 27.65], [6.6, 5.8, 29.81], [1.95, 8.22, 29.03], [5.07, 2.12, 7.62], [3.38, 1.12, 7.09], [3.38, 4.78, 8.92], [5.07, 3.61, 8.93], [5.07, 2.38, 10.64], [3.38, 1.19, 10.62], [3.38, 0.0, 12.31], [5.07, 3.59, 12.31], [5.07, 2.39, 14.0], [3.38, 1.2, 14.0], [3.38, 0.0, 15.69], [5.07, 3.59, 15.69], [5.07, 2.39, 17.38], [3.38, 1.2, 17.38], [3.38, 4.78, 19.07], [5.07, 3.59, 19.07], [5.07, 2.39, 20.76], [3.38, 1.2, 20.76], [3.38, 0.0, 22.45], [5.07, 3.59, 22.45], [5.07, 2.39, 24.14], [3.38, 1.2, 24.14], [3.38, 9.52, 25.78], [5.08, 3.57, 25.87], [5.05, 2.3, 27.53], [3.36, 1.15, 27.4], [3.11, 0.31, 29.24], [4.69, 2.92, 29.5], [5.07, 6.9, 7.62], [3.38, 5.9, 7.09], [3.38, 9.56, 8.92], [5.07, 8.39, 8.93], [5.07, 7.16, 10.64], [3.38, 5.97, 10.62], [3.38, 4.78, 12.31], [5.07, 8.37, 12.31], [5.07, 7.17, 14.0], [3.38, 5.98, 14.0], [3.38, 4.78, 15.69], [5.07, 8.37, 15.69], [5.07, 7.17, 17.38], [3.38, 5.98, 17.38], [3.38, 9.56, 19.07], [5.07, 8.37, 19.07], [5.07, 7.17, 20.76], [3.38, 5.98, 20.76], [3.38, 4.78, 22.45], [5.07, 8.37, 22.45], [5.07, 7.17, 24.14], [3.38, 5.98, 24.14], [3.39, 4.73, 25.78], [5.08, 8.38, 25.84], [5.04, 7.13, 27.45], [3.37, 5.95, 27.39], [3.27, 5.0, 29.18], [4.89, 7.88, 29.38], [4.14, 0.68, 40.91], [1.89, 2.27, 40.91], [1.96, 4.61, 39.63], [4.22, 3.01, 39.63], [2.04, 2.16, 38.36], [4.3, 0.57, 38.36], [4.37, 2.9, 37.09], [2.12, 4.5, 37.09], [4.45, 0.46, 35.81], [2.2, 2.05, 35.81], [2.28, 4.38, 34.54], [4.53, 2.79, 34.54], [2.36, 1.94, 33.26], [4.61, 0.35, 33.26], [4.69, 2.68, 31.99], [2.44, 4.27, 31.99], [0.26, 3.42, 30.72], [2.51, 1.83, 30.72], [6.39, 3.87, 40.91], [4.14, 5.46, 40.91], [4.22, 7.79, 39.63], [6.47, 6.2, 39.63], [4.3, 5.35, 38.36], [6.55, 3.75, 38.36], [6.63, 6.09, 37.09], [4.37, 7.68, 37.09], [6.71, 3.64, 35.81], [4.45, 5.24, 35.81], [4.53, 7.57, 34.54], [0.02, 5.98, 34.54], [4.61, 5.13, 33.26], [0.1, 3.53, 33.26], [0.18, 5.87, 31.99], [4.69, 7.46, 31.99], [2.51, 6.61, 30.72], [4.77, 5.01, 30.72], [1.89, 7.05, 40.91], [6.39, 8.65, 40.91], [6.47, 1.42, 39.63], [1.96, 9.39, 39.63], [6.55, 8.54, 38.36], [2.04, 6.94, 38.36], [2.12, 9.28, 37.09], [6.63, 1.31, 37.09], [2.2, 6.83, 35.81], [6.71, 8.42, 35.81], [0.02, 1.2, 34.54], [2.28, 9.17, 34.54], [0.1, 8.31, 33.26], [2.36, 6.72, 33.26], [2.44, 9.05, 31.99], [0.18, 1.09, 31.99], [4.77, 0.23, 30.72], [0.26, 8.2, 30.72]], "relaxed_positions_A": [[1.69, 2.12, 7.62], [6.76, 1.12, 7.09], [6.76, 4.78, 8.92], [1.69, 3.61, 8.93], [1.69, 2.38, 10.64], [0.0, 1.19, 10.62], [0.0, 0.0, 12.31], [1.69, 3.59, 12.31], [1.69, 2.39, 14.0], [0.0, 1.2, 14.0], [0.0, 0.0, 15.69], [1.69, 3.59, 15.69], [1.69, 2.39, 17.38], [0.0, 1.2, 17.38], [0.0, 4.78, 19.07], [1.69, 3.59, 19.07], [1.69, 2.39, 20.76], [0.0, 1.2, 20.76], [0.0, 0.0, 22.45], [1.69, 3.59, 22.45], [1.69, 2.39, 24.14], [0.0, 1.2, 24.14], [-0.0, 0.02, 25.85], [1.68, 3.6, 25.8], [1.67, 2.36, 27.4], [0.01, 1.13, 27.62], [1.12, 0.46, 30.48], [1.85, 3.48, 29.11], [1.69, 6.9, 7.62], [6.76, 5.9, 7.09], [6.76, 9.56, 8.92], [1.69, 8.39, 8.93], [1.69, 7.16, 10.64], [0.0, 5.97, 10.62], [0.0, 4.78, 12.31], [1.69, 8.37, 12.31], [1.69, 7.17, 14.0], [0.0, 5.98, 14.0], [0.0, 4.78, 15.69], [1.69, 8.37, 15.69], [1.69, 7.17, 17.38], [0.0, 5.98, 17.38], [0.0, 9.56, 19.07], [1.69, 8.37, 19.07], [1.69, 7.17, 20.76], [0.0, 5.98, 20.76], [0.0, 4.78, 22.45], [1.69, 8.37, 22.45], [1.69, 7.17, 24.14], [0.0, 5.98, 24.14], [6.75, 4.79, 25.89], [1.68, 8.38, 25.78], [1.72, 7.15, 27.4], [6.78, 6.03, 27.68], [6.47, 6.08, 29.92], [2.01, 8.19, 29.1], [5.07, 2.12, 7.62], [3.38, 1.12, 7.09], [3.38, 4.78, 8.92], [5.07, 3.61, 8.93], [5.07, 2.38, 10.64], [3.38, 1.19, 10.62], [3.38, 0.0, 12.31], [5.07, 3.59, 12.31], [5.07, 2.39, 14.0], [3.38, 1.2, 14.0], [3.38, 0.0, 15.69], [5.07, 3.59, 15.69], [5.07, 2.39, 17.38], [3.38, 1.2, 17.38], [3.38, 4.78, 19.07], [5.07, 3.59, 19.07], [5.07, 2.39, 20.76], [3.38, 1.2, 20.76], [3.38, 0.0, 22.45], [5.07, 3.59, 22.45], [5.07, 2.39, 24.14], [3.38, 1.2, 24.14], [3.38, 9.53, 25.79], [5.08, 3.58, 25.88], [5.06, 2.31, 27.52], [3.37, 1.18, 27.42], [3.16, 0.3, 29.26], [4.76, 3.0, 29.54], [5.07, 6.9, 7.62], [3.38, 5.9, 7.09], [3.38, 9.56, 8.92], [5.07, 8.39, 8.93], [5.07, 7.16, 10.64], [3.38, 5.97, 10.62], [3.38, 4.78, 12.31], [5.07, 8.37, 12.31], [5.07, 7.17, 14.0], [3.38, 5.98, 14.0], [3.38, 4.78, 15.69], [5.07, 8.37, 15.69], [5.07, 7.17, 17.38], [3.38, 5.98, 17.38], [3.38, 9.56, 19.07], [5.07, 8.37, 19.07], [5.07, 7.17, 20.76], [3.38, 5.98, 20.76], [3.38, 4.78, 22.45], [5.07, 8.37, 22.45], [5.07, 7.17, 24.14], [3.38, 5.98, 24.14], [3.39, 4.75, 25.79], [5.08, 8.38, 25.84], [5.05, 7.16, 27.5], [3.41, 5.94, 27.44], [3.38, 4.84, 29.18], [4.89, 7.94, 29.5], [4.18, 0.73, 41.19], [1.92, 2.33, 41.19], [2.0, 4.66, 39.92], [4.26, 3.07, 39.92], [2.08, 2.22, 38.64], [4.34, 0.62, 38.64], [4.41, 2.96, 37.37], [2.16, 4.55, 37.37], [4.49, 0.51, 36.09], [2.24, 2.1, 36.09], [2.32, 4.44, 34.76], [4.58, 2.85, 34.78], [2.43, 1.96, 33.49], [4.68, 0.42, 33.44], [4.76, 2.79, 32.2], [2.48, 4.25, 32.2], [0.25, 3.5, 30.91], [2.69, 1.8, 30.74], [6.43, 3.92, 41.19], [4.18, 5.51, 41.19], [4.26, 7.85, 39.92], [6.51, 6.25, 39.92], [4.34, 5.4, 38.64], [6.59, 3.81, 38.64], [6.67, 6.14, 37.37], [4.41, 7.74, 37.37], [6.75, 3.7, 36.09], [4.49, 5.29, 36.09], [4.58, 7.63, 34.73], [0.06, 6.03, 34.78], [4.66, 5.2, 33.43], [0.16, 3.56, 33.49], [0.27, 5.86, 32.19], [4.69, 7.55, 32.09], [2.55, 6.51, 30.86], [4.81, 5.16, 30.71], [1.92, 7.11, 41.19], [6.43, 8.7, 41.19], [6.51, 1.47, 39.92], [2.0, 9.44, 39.92], [6.59, 8.59, 38.64], [2.08, 7.0, 38.64], [2.16, 9.33, 37.37], [6.67, 1.36, 37.37], [2.24, 6.88, 36.09], [6.75, 8.48, 36.09], [0.06, 1.24, 34.8], [2.32, 9.21, 34.78], [0.14, 8.34, 33.46], [2.39, 6.76, 33.46], [2.52, 9.05, 32.21], [0.26, 1.16, 32.18], [4.95, 0.42, 30.83], [0.28, 8.1, 30.77]], "largest_force_eV_per_A": 0.04}, "notes_on_the_results": {"warnings": ["Alone, the slab of BAs has states deep in its gap, as a face that isn't fully reconstructed does. Its bare levels, the dipole and the work may therefore be far from a real surface's, and so may the line-up where the crystals hardly bond.", "The Fermi level has reached r²SCAN's own valence band, whose carriers hold it back, so the barriers are less sure. The edges are read just behind the relaxed atoms.", "The joined cell has rearranged, moving an atom of B in BAs by 1.8 Å, and another search could end elsewhere.", "The crystals have begun to react or mix, and the values include that. These atoms have lost at least half of their shortest bonds to their own crystal, and are bonded to the other: 1 B of BAs (from As to Ir)."]}, "run_times": ["structure search with the learned potential PET-MAD and D3 (166 atoms): 330 s on 16 vCPUs (AMD EPYC).", "r²SCAN+rVV10 potentials and edges of a bulk crystal in our DFT code (2 atoms): 4 s on 16 vCPUs (AMD EPYC).", "HSE06 band edges of a bulk crystal in our DFT code (2 atoms): 8 s on 16 vCPUs (Intel Xeon).", "r²SCAN+rVV10 relaxation of a slab in our DFT code, 4 runs (54 to 166 atoms): 135 to 3,746 s each on 16 vCPUs (AMD EPYC).", "r²SCAN+rVV10 single point of a slab in our DFT code (166 atoms): 770 s on 60 vCPUs (Intel Xeon).", "r²SCAN+rVV10 single point of a slab in our DFT code, 2 runs (54 to 112 atoms): 145 to 389 s each on 16 vCPUs (AMD EPYC, Intel Xeon)."]}